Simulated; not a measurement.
{"series": "Pairs of Ta on a site of Hf with a defect on a site of O in monoclinic HfO2, at the charge -1", "what_changes": "the partner", "about": "These values are gathered from the members' own records, and the series may have further members that aren't given here. A pair of members is compared in the methods that have both. The methods disagree on it if two put it in opposite orders, each by more than any stated margin, and it's otherwise too close to tell if one is within that margin. Signs are counted likewise. A percentage is null where the mean size is within the margin. Agreement between methods doesn't show that they're right.", "quantities": [{"quantity": "the relaxation volume with the Fermi level tied to the valence band's edge, in Å³", "methods_and_checks": ["Plane-wave PAW DFT, from supercells' stresses, with each method on its own lattice. Against measurements, and as a share of their mean size, HSE06 missed the volumes of 12 dopants in Si, Ge, GaAs and diamond by 20% on average, the pressure shifts of 16 levels in Si, Ge, GaAs and InP by 19%, and the traceless dipoles of 6 defects in Si and diamond by 26%, with every clear sign right. Most of those levels' shifts are largely the band's own. No other host was checked, and so no oxide or nitride."], "members": [{"member": "C on a site of O", "HSE06": 1.9, "DD-r²SCAN": 3.6, "r²SCAN": 3.3}, {"member": "N on a site of O", "HSE06": 0.2, "DD-r²SCAN": 1.8, "r²SCAN": 1.2}, {"member": "S on a site of O", "HSE06": 4.8, "DD-r²SCAN": 4.9, "r²SCAN": 5.2}], "agreement": {"margin": 0.7, "all methods": {"on_each_member's_sign": {"agree": 2, "disagree": 0, "too_close_to_tell": 1}, "on_each_pair's_order": {"agree": 3, "disagree": 0}}, "DD-r²SCAN against HSE06": {"on_each_member's_sign": {"agree": 2, "disagree": 0, "too_close_to_tell": 1}, "on_each_pair's_order": {"agree": 3, "disagree": 0}, "mean_difference": 1.13, "mean_absolute_difference_as_percent_of_the_mean_size": 49.3, "mean_absolute_difference_in_changes_between_members_as_percent_of_their_mean_size": 34.8}, "r²SCAN against HSE06": {"on_each_member's_sign": {"agree": 2, "disagree": 0, "too_close_to_tell": 1}, "on_each_pair's_order": {"agree": 3, "disagree": 0}, "mean_difference": 0.933, "mean_absolute_difference_as_percent_of_the_mean_size": 40.6, "mean_absolute_difference_in_changes_between_members_as_percent_of_their_mean_size": 21.7}}}]}